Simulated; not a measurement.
{"film": "amorphous In–Zn oxide (In:Zn = 1:2)", "defect": "a doubly ionised oxygen vacancy", "series": "Oxygen vacancies in whole cells of amorphous In–Ga–Zn oxides, from film to film", "method": "Plane-wave PAW DFT in our DFT code, at the one k-point (¼, ¼, ¼) and at the film's own fixed lattice. r²SCAN found the structures, with the middle of a smooth cutoff at 330 eV in the searches and then at 540 eV. HSE06, DD-PBE0 and HISS are single points at those structures, at 510 eV. DD-PBE0 has 1/ε∞ = 0.249 of exact exchange, by the film's calculated ε∞, and HISS is a double range-separated hybrid. An even number of electrons was relaxed without spin, and then tested for a lower magnetic state in r²SCAN, but not in the hybrids. \"HSE06, relaxed\" has each structure converged again in HSE06. The search alone was at the k-point (½, ½, ½). A site is named by the metals about its O in the perfect film. A vacancy's site is the O's place that is left over when all O are matched to those by the least movement. The vacancy was relaxed at every O, and again with each near O halfway into it. Further starts came from a learned potential, which relaxed nine hard shakes at every O, and annealed the 16 lowest sites for 16 ps at up to 900 K. The neutral vacancy was relaxed at every O and about the lowest ionised forms, with metals drawn together, but had no anneal of its own, which may raise the level. A neutral form counts only if it keeps its electrons, though one that gives them to the conduction band may lie lower. A minimum or a hop wasn't kept if its atoms that move over 0.5 Å (16 or more, for a neutral form) form a chain across the cell, and so join their own images. A glass can relax for good when it's disturbed. So at low or limiting minima the defect was undone and the film relaxed, and any gain of over 0.05 eV was added back there, and at each minimum that is nearer to that film than to the first. That test can miss a gain, so a low site may still owe some of its depth to one. It can also find a gain that a form hadn't taken, which puts that form too high. A vacancy's O was put back in its own place and in other holes, 24 of them for the lowest sites. Hops between those minima were then tried in rounds, the likeliest to carry the flow first, by nudged elastic bands, and each saddle was converged and relaxed down both sides. It gets the lesser of their gains, and lies no lower than either. A converged elastic band also joins its own ends, at its top, and a low one that failed to was run longer, with twice the images. A band can step over a narrow saddle or a gain, or pass through a minimum or a hop that spans the cell, and so may join its ends too low. A minimum's chain across the cell was counted from the first film. But once the search had ended, up to two refused minima of charge +2 were tested further, if they lay over 0.05 eV under the lowest and had no chain as counted from a film that had relaxed for good. Each was kept if it stayed that low after more tests for a gain, and also after allowing for its change against plain vacancies in a cell four times as large. A gain that those tests found was also added back at any kept minimum that is nearer to its film than to every earlier one. The long-range barrier is the top of the lowest way that was found from a site to its own periodic image, over the cell's lowest site, without the zero-point energy. The diffusivity D is that of one defect in equilibrium on the whole periodic network, as the mean of three axes. The search aims at the lowest way in any direction, so D is often that of one channel, which repeats from cell to cell. Rates are from harmonic transition-state theory with quantum modes and no thermal expansion, times Skodje and Truhlar's tunnelling factor for a parabolic barrier. A prefactor is one saddle's rate divided by exp(−barrier/kT), so it includes the zero-point energy, which the barrier leaves out. Every method's rate has r²SCAN's prefactor, in which any other mode within 15 cm⁻¹ of zero counts as 15. The modes are the whole cell's, at the search's settings. A site's share of the time includes its vibrations' free energy, and a rate from the lowest site counts only for that site's share. Only the sites and saddles that matter most were converged at 540 eV, and have their own hybrids and modes. The rest keep the search's energies, moved as those moved on average, though a hybrid can reorder them by a few tenths of an eV. A linear fit of ours, of the hybrids' energies to interatomic distances, then picked any further minima of charge +2 that a hybrid might put under the lowest, and up to three of those were converged too. One was passed over if it lay in another relaxed film, or if its own or a neighbour's undoing showed a gain in r²SCAN, or by that fit one of over half its depth in a hybrid. No value is the fit's. It also picked saddles to converge, where their assumed heights made a hybrid's way across seem too low or too high. A step's free energy is never taken as lower than that of either end. Where unconverged minima more than halved D in that way, the weightiest were converged too. A missed hop would make D too low, and a missed deeper site too high. A real film also has rarer and deeper sites than one cell, and other defects that trap, so fewer defects should move more slowly there. A formation energy has the Fermi level at the same method's conduction edge, with the atoms at rest, counts O from ½O₂ and H from ½H₂, and has Kumagai and Oba's correction for a charge's images, as the mean over the cell's converged structures at that charge. The level is the Fermi level at which the lowest forms that were found at the two charges tie, wherever they lie in the cell. It's counted from that edge, so one in the gap is negative. D is the vacancy's, as the net flow of O that it carries, and not a tracer's. D at the edge is for the Fermi level at the conduction edge, if the ionised vacancy freely becomes the cell's lowest neutral one, which is assumed not to move. That one's hops would raise it, and a lower neutral form would lower it. It leaves out the charge +1, and the change in vibrations between those two. In, Ga and Zn count as bonded to O within 2.65, 2.35 and 2.5 Å, and to H within 2.45, 2.2 and 2.25. A bond to O is broken or made if it passes that by 0.15 Å on both sides.", "film's_making": "The film is modelled by 7 cubic, periodic and stoichiometric cells of 156 atoms, with no surface and no hydrogen of their own. A learned potential cooled each from a melt, at 10 K/ps from 1,900 to 700 K, at no pressure. 1 more of this film's cells was dropped for beginning to crystallise. r²SCAN relaxed the cells to zero pressure, though a cube keeps a shear stress of about 1 GPa, and aged them: it put a vacancy (neutral, and +2) or a proton at each O, or a hydride beside each metal atom, relaxed, undid that and relaxed again, and kept any form that was over 0.04 eV lower with no O–O or metal–metal bond. A wider search can still find lower ones. A sputtered or ALD film isn't made so, and its structure may differ.", "known_errors": "An ionised vacancy's change fills much of so small a cell, so one cell's figures are rough. In six cells of different compositions, r²SCAN's search went on with more starts at every O, about 65% more hops and a longer anneal at 1,000 K. That found a lower way across in three, by 0.10 to 0.32 eV, and moved the barrier by 0.13 eV (root mean square; 9%) and D at 300 °C by 0.9 of a decade. In 12 cells the lowest site and the two weightiest saddles were converged again in a cell eight times as large, in r²SCAN at the lower cutoff and with no new search. The heights of 19 saddles moved by 0.27 eV (root mean square; 19% of the mean barrier), and by up to 0.8, while 5 didn't converge. None of those cells was of lowered density. A minimum that is nearer to several relaxed films than to the first takes the greatest of their gains, which may be too much. At the search's own sites every method takes r²SCAN's gain, which the lowest has in about a third of the cells. Some of a site's depth in a hybrid may be a gain of the film's that r²SCAN lacks. The remaining tests were of single hops in such films. At the full cutoff and with opposite finite differences, 12 hops' r²SCAN prefactors moved by 0.08 of a decade (root mean square; 20%), but the harmonic approximation itself wasn't tested. At the same structures, 31 r²SCAN barriers differed in VASP by 0.05 eV (root mean square; 6%). Against the RPA at the same structures, 36 barriers of defects with H were on average 12% lower in r²SCAN, and 7 to 8% in HSE06 and DD-PBE0, while HISS's scattered by 12%. For 24 of bare vacancies, the root mean square difference was 5% in HSE06 and DD-PBE0, 10% in r²SCAN and 14% in HISS.", "lab_check": "We found no measured barrier or rate that is known to be this defect's, so these values are unchecked. Models of films' anneals and transistors' drift that were built on like calculations have missed their tests against measurements.", "cell": {"name": "cell 2", "atoms": "In24 Zn48 O84", "side_Å": 12.53, "film's_density_g/cm³": 6.17, "defects_per_cm³": "5e+20"}, "search": "621 relaxations and 630 tried hops gave 573 minima and 319 saddles that were kept. Of those, 3 sites and 12 tops were converged at 540 eV and kept, which in r²SCAN at 300 °C have 99% of the defect's time and 55% of the resistance. The main ones are given.", "lowest_sites": [{"site": "O 121 (InZn3)", "film's_change": {"furthest_move": "Zn by 1.91 Å", "move_over_0.5_Å": "6 Zn, 6 O and 1 In", "bonds_broken": "4 In–O and 6 Zn–O", "bonds_made": "4 In–O and 7 Zn–O"}, "over_the_lowest_eV": {"r²SCAN": 0.0, "HSE06": 0.0, "DD-PBE0": 0.0, "HISS": 0.03, "HSE06, relaxed": 0.0}, "share_of_the_defect's_time_in_r²SCAN": {"100 °C": "100%", "400 °C": "93%"}, "notes": ["Here or in a minimum beside it the film itself has relaxed for good, for which 0.40 eV, from the search, was added to every method's energy."]}, {"site": "O 150 (Zn4)", "film's_change": {"furthest_move": "O by 1.20 Å", "move_over_0.5_Å": "4 O and 6 Zn", "bonds_broken": "1 In–O and 5 Zn–O", "bonds_made": "1 In–O and 8 Zn–O"}, "over_the_lowest_eV": {"r²SCAN": 0.29, "HSE06": 0.13, "DD-PBE0": 0.14, "HISS": 0.15, "HSE06, relaxed": 0.14}, "share_of_the_defect's_time_in_r²SCAN": {"100 °C": "0%", "400 °C": "2%"}}, {"site": "O 120 (In3Zn)", "film's_change": {"furthest_move": "O by 1.47 Å", "move_over_0.5_Å": "9 O, 5 Zn and 2 In", "bonds_broken": "2 In–O and 5 Zn–O", "bonds_made": "5 In–O and 7 Zn–O"}, "over_the_lowest_eV": {"r²SCAN": 0.32, "HSE06": 0.11, "DD-PBE0": 0.12, "HISS": 0.0, "HSE06, relaxed": 0.1}, "share_of_the_defect's_time_in_r²SCAN": {"100 °C": "0%", "400 °C": "0%"}, "notes": ["The fit picked this site."]}], "lowest_way_across_in_r²SCAN": {"steps": 24, "sites": "O 141 (In4), O 97 (InZn3), O 154 (InZn2), O 87 (In2Zn2), O 121 (InZn3), O 143 (Zn5), O 106 (Zn4), O 92 (In2Zn2), O 141 (In4)"}, "limiting_steps": [{"step": "O moves into the vacancy", "top": "a saddle", "sites": ["InZn2", "In2Zn2"], "O_moves_Å": 2.11, "film's_change": {"furthest_move": "O by 2.11 Å", "move_over_0.5_Å": "3 O and 2 Zn", "bonds_broken": "2 In–O and 2 Zn–O", "bonds_made": "3 Zn–O"}, "moving_O's_metals": "Zn at 1.90 Å (4 O), Zn at 2.09 Å (4 O), In at 2.09 Å (5 O), In at 2.43 Å (6 O)", "atoms_within_3.5_Å_of_the_moving_O_xyz": "O 0.00 0.00 0.00; Zn 0.92 0.31 1.63; Zn -1.34 0.93 -1.30; In 0.50 -1.45 -1.43; In -2.08 -0.98 0.77; O -1.64 -0.99 -1.67; O -2.31 1.11 0.43; Zn 2.45 1.69 -0.34; Zn -1.34 2.30 1.60; O 2.61 -1.30 -1.10; O 2.80 0.64 1.20; O 0.53 -1.13 2.86; O 0.00 1.63 2.82", "imaginary_wavenumber_cm⁻¹": 91, "over_the_lowest_site_eV": {"r²SCAN": 1.24, "HSE06": 1.14, "DD-PBE0": 1.16, "HISS": 1.21, "HSE06, relaxed": 1.15}, "prefactor_from_r²SCAN's_lowest_site_THz": {"100 °C": 28.0, "200 °C": 29.0, "300 °C": 29.0, "400 °C": 30.0}, "share_of_the_network's_resistance_in_r²SCAN": {"100 °C": "20%", "400 °C": "6%"}, "sets_the_barrier_in": ["HSE06", "DD-PBE0", "HISS", "HSE06, relaxed"]}, {"step": "O moves into the vacancy", "top": "a saddle", "sites": ["Zn3", "InZn3"], "O_moves_Å": 1.77, "film's_change": {"furthest_move": "O by 1.77 Å", "move_over_0.5_Å": "6 O and 2 Zn", "bonds_broken": "1 In–O and 6 Zn–O", "bonds_made": "1 In–O and 4 Zn–O"}, "moving_O's_metals": "Zn at 1.78 Å (3 O), Zn at 1.91 Å (4 O), Zn at 2.04 Å (5 O)", "atoms_within_3.5_Å_of_the_moving_O_xyz": "O 0.00 0.00 0.00; Zn 1.53 0.29 -0.86; Zn -1.10 0.32 1.52; Zn -1.07 -1.68 -0.40; O 0.78 -2.60 -0.31; O -2.59 -0.75 0.61; O -0.67 -1.39 2.64; Zn 1.89 -0.23 2.42; O 2.59 1.88 -0.46; O 0.60 2.14 2.36; Zn 0.30 3.07 -1.19; O -1.51 2.78 -1.22; Zn 2.69 -2.09 -0.05; O -2.17 1.85 1.88; O -2.12 -1.75 -2.10", "imaginary_wavenumber_cm⁻¹": 59, "over_the_lowest_site_eV": {"r²SCAN": 1.38, "HSE06": 1.38, "DD-PBE0": 1.39, "HISS": 1.47, "HSE06, relaxed": 1.37}, "prefactor_from_r²SCAN's_lowest_site_THz": {"100 °C": 230.0, "200 °C": 260.0, "300 °C": 280.0, "400 °C": 290.0}, "share_of_the_network's_resistance_in_r²SCAN": {"100 °C": "7%", "400 °C": "14%"}}, {"step": "the film rearranges about the defect", "top": "a saddle", "sites": ["In4"], "O_moves_Å": 1.61, "film's_change": {"furthest_move": "O by 1.61 Å", "move_over_0.5_Å": "3 O", "bonds_broken": "1 In–O and 2 Zn–O", "bonds_made": "2 In–O and 2 Zn–O"}, "moving_O's_metals": "Zn at 1.86 Å (4 O), Zn at 1.94 Å (3 O), In at 2.28 Å (6 O), Zn at 2.50 Å (4 O)", "atoms_within_3.5_Å_of_the_moving_O_xyz": "O 0.00 0.00 0.00; Zn 1.79 -0.08 -0.51; Zn -1.50 -1.22 -0.14; In -1.43 1.75 0.29; Zn 0.49 -1.70 1.76; O -2.48 0.01 0.84; O -0.18 2.14 2.02; O 2.53 1.54 0.50; O 2.16 -2.11 -0.34; O -1.22 -2.59 -1.34; O -0.95 0.28 -3.04; Zn -0.05 1.96 -2.64; Zn 0.46 0.66 3.20; O -0.90 -1.12 3.02; O 1.89 -0.83 2.76; O -0.82 3.16 -1.22", "imaginary_wavenumber_cm⁻¹": 107, "over_the_lowest_site_eV": {"r²SCAN": 1.31, "HSE06": 1.15, "DD-PBE0": 1.16, "HISS": 1.22}, "prefactor_from_r²SCAN's_lowest_site_THz": {"100 °C": 200.0, "200 °C": 210.0, "300 °C": 210.0, "400 °C": 210.0}, "share_of_the_network's_resistance_in_r²SCAN": {"100 °C": "13%", "400 °C": "5%"}, "notes": ["Converging it again in HSE06 moved an atom by 0.7 Å, to another structure, so that has no value."]}, {"step": "the film rearranges about the defect", "top": "a saddle", "sites": ["In4"], "O_moves_Å": 0.73, "film's_change": {"furthest_move": "O by 0.73 Å", "move_over_0.5_Å": "1 O and 1 In", "bonds_broken": "2 In–O", "bonds_made": "1 In–O"}, "moving_O's_metals": "Zn at 1.94 Å (5 O), Zn at 1.95 Å (4 O), In at 2.21 Å (5 O)", "atoms_within_3.5_Å_of_the_moving_O_xyz": "O 0.00 0.00 0.00; Zn -0.47 -1.45 1.21; Zn -0.92 1.64 0.51; In 0.85 -0.66 -1.93; O 0.78 1.43 -2.29; O 1.41 -1.30 2.07; In -2.41 -0.34 -1.46; O -2.49 -1.48 0.22; In 2.27 0.53 1.76; O -2.12 1.72 -1.18; O -0.99 -1.41 -2.50; O 2.68 -1.26 -1.10; O 0.30 3.17 0.28; Zn 1.67 2.60 -1.04; O 2.97 1.72 0.17; Zn 2.46 -2.31 0.82; O -1.00 -1.21 3.10", "imaginary_wavenumber_cm⁻¹": 73, "over_the_lowest_site_eV": {"r²SCAN": 1.26, "HSE06": 1.04, "DD-PBE0": 1.05, "HISS": 1.1, "HSE06, relaxed": 1.04}, "prefactor_from_r²SCAN's_lowest_site_THz": {"100 °C": 27.0, "200 °C": 28.0, "300 °C": 29.0, "400 °C": 29.0}, "share_of_the_network's_resistance_in_r²SCAN": {"100 °C": "1%", "400 °C": "0%"}, "sets_the_barrier_in": ["r²SCAN"]}], "long-range_barrier_eV": {"r²SCAN": 1.26, "HSE06": 1.14, "DD-PBE0": 1.16, "HISS": 1.22, "HSE06, relaxed": 1.15}, "its_range_across_methods": {"eV": 0.12, "percent_of_their_mean": 10}, "that_barrier_plus_the_lowest_site's_formation_energy_eV": {"r²SCAN": 2.58, "HSE06": 2.69, "DD-PBE0": 3.31, "HISS": 3.68, "HSE06, relaxed": 2.75}, "plainly_relaxed_vacancies_over_the_lowest_site_in_r²SCAN_eV": {"least": 0.0, "median": 1.46}, "level_(+2/0)_between_the_lowest_forms,_from_the_conduction_edge_eV": {"r²SCAN": 0.64, "HSE06": 0.37, "DD-PBE0": 0.07, "HISS": 0.11, "HSE06, relaxed": 0.34}, "diffusivity": {"100 °C": {"log10_of_D_in_cm²/s": {"r²SCAN": -17.4, "HSE06": -15.9, "DD-PBE0": -16.1, "HISS": -16.5, "HSE06, relaxed": -16.0}, "range_in_decades": 1.5, "log10_of_D_at_the_edge": "the same"}, "200 °C": {"log10_of_D_in_cm²/s": {"r²SCAN": -13.7, "HSE06": -12.7, "DD-PBE0": -12.8, "HISS": -13.2, "HSE06, relaxed": -12.7}, "range_in_decades": 1.0, "log10_of_D_at_the_edge": "the same"}, "300 °C": {"log10_of_D_in_cm²/s": {"r²SCAN": -11.3, "HSE06": -10.5, "DD-PBE0": -10.6, "HISS": -11.0, "HSE06, relaxed": -10.5}, "range_in_decades": 0.7, "log10_of_D_at_the_edge": {"r²SCAN": -11.3, "HSE06": -10.5, "HISS": -11.0, "HSE06, relaxed": -10.5}}, "400 °C": {"log10_of_D_in_cm²/s": {"r²SCAN": -9.6, "HSE06": -9.1, "DD-PBE0": -9.1, "HISS": -9.5, "HSE06, relaxed": -9.0}, "range_in_decades": 0.5, "log10_of_D_at_the_edge": {"r²SCAN": -9.6, "HSE06": -9.1, "DD-PBE0": -9.2, "HISS": -9.5, "HSE06, relaxed": -9.0}}}, "Arrhenius_fit_of_D": {"activation_energy_eV": {"r²SCAN": 1.3, "HSE06": 1.14, "DD-PBE0": 1.16, "HISS": 1.18, "HSE06, relaxed": 1.16}, "log10_of_D0_in_cm²/s": {"r²SCAN": 0.2, "HSE06": -0.5, "DD-PBE0": -0.5, "HISS": -0.6, "HSE06, relaxed": -0.4}}, "notes": ["In the search, the defect was undone at 74 minima of charge +2, and gains of up to 0.40 eV were added back at 38 of all 573. Without that, r²SCAN's barrier in the search would be 1.66 eV and not 1.25.", "In the search's r²SCAN a refused minimum lay 0.15 eV (12% of the long-range barrier) under the lowest site, in a film that had relaxed for good, with the gain that was then known added back. It wasn't kept, as its own or a neighbouring minimum's test found a still lower film, though it may not have taken all that gain.", "Of the minima that the fit picked, 1 was converged and kept.", "At 1 of these sites and saddles the modes failed, or didn't suit a minimum or a saddle, so the others' stand in.", "At 2 of the converged sites and tops the run in relaxed HSE06 failed or moved away, so the HSE06 single point stands in, plus the others' mean change on relaxing."], "run_times": ["rough r²SCAN relaxations of a search, in our DFT code, 271 runs (156 atoms): 47 to 1,940 s each on 4 vCPUs (AMD EPYC, Intel Xeon).", "rough r²SCAN searches for saddles, from guesses or nudged elastic bands, with their descents, in our DFT code, 512 runs (155 atoms): 70 to 3,619 s each on 4 vCPUs (AMD EPYC, Intel Xeon).", "rough r²SCAN nudged elastic bands with twice the images, and their saddles and descents, in our DFT code, 5 runs (155 atoms): 1,134 to 2,490 s each on 8 vCPUs (AMD EPYC, Intel Xeon).", "r²SCAN relaxation and single point, in our DFT code, 4 runs (155 atoms): 199 to 329 s each on 8 vCPUs (Intel Xeon).", "single points in HSE06, DD-PBE0, HISS, with the search for lower states, in our DFT code, 15 runs (155 atoms): 37 to 75 s each on one H100.", "HSE06 relaxation and single point, in our DFT code, 4 runs (155 atoms): 20 to 38 s each on one H100.", "the whole cell's rough r²SCAN force constants, by finite differences, in our DFT code, 14 runs (155 atoms): 113 to 150 s each on one H100.", "r²SCAN saddle search and single point, in our DFT code, 11 runs (155 atoms): 176 to 631 s each on 8 vCPUs (AMD EPYC, Intel Xeon).", "HSE06 saddle search and single point, in our DFT code, 11 runs (155 atoms): 26 to 52 s each on one H100.", "the molecule O₂ in each method, in our DFT code (2 atoms): 65 s on one H200."]}